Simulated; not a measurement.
{"film": "amorphous In–Zn oxide (In:Zn = 5:1)", "defect": "an oxygen vacancy", "series": "Oxygen vacancies in amorphous In–Zn oxide (In:Zn = 5:1), from site to site", "method": "Plane-wave PAW DFT in our DFT code, at the one k-point (¼, ¼, ¼) and at the film's own fixed lattice. r²SCAN found the structures, with the middle of a smooth cutoff at 330 eV in the searches and then at 540 eV. HSE06, DD-PBE0 and HISS are single points at those structures, at 510 eV. DD-PBE0 has 1/ε∞ = 0.244 of exact exchange, by the film's calculated ε∞, and HISS is a double range-separated hybrid. An even number of electrons was relaxed without spin, and then tested for a lower magnetic state in r²SCAN, but in the hybrids only at saddles with a narrow gap. \"HSE06, relaxed\" is no single point, but has each structure converged again in HSE06. At each charge DFT relaxed starting structures about the site, and for a full shell that stayed there a learned potential proposed more. The lowest form at the site was taken, which needn't be the lowest in the cell. Where hops were searched, it then settled, step by step, into any lower minimum that it reaches with its electrons kept, either over less than 0.2 eV or, if that minimum is no hop away, by a way no higher than its lowest hop. Values are for the settled form unless they say otherwise. A vacancy lies at that O site of the perfect film which is left over when all O are matched to those by the least movement, so it can move while trapped electrons stay on some of the same metals. An ionised one often settles at another site, and its main level then includes that move. Annealing, which wasn't done, would let an ionised one find lower sites and the glass close up further about it, and so raise its levels. A hop moves an O or H by over 1.5 Å to another site, or changes what an H is bonded to. It keeps any trapped electrons at every minimum and saddle on its way, and in r²SCAN has a barrier back of at least 0.15 eV. Its barrier is r²SCAN's highest saddle over the start, with no zero-point energy or correction for images. Where it has several, those within 0.1 eV of that one were tested too, and some lower ones, as where its prefactor is large. Its rate adds the waiting time over any of them that lengthens the wait by a quarter or more in some method. An untested one may still be the slowest. A rate is along that one way, and counts no time in any minimum but the start. A hop's end may fall further. A single hop may be undone, so these aren't the activation energies of diffusion. Climbing-image nudged elastic bands (NEBs) ran towards the likeliest neighbouring minima. A saddle was sought at each hump, and any that converged was relaxed down both sides, until saddles, or NEBs with no hump, joined the two ends, or a few rounds had run. The lowest hops found are given, with each sort of end in turn. Rates are from harmonic transition-state theory with quantum modes and no thermal expansion, times Skodje and Truhlar's tunnelling factor for a parabolic barrier. A prefactor is one saddle's rate divided by exp(−barrier/kT), so it includes the zero-point energy, which the barrier leaves out. Every method's rate has r²SCAN's prefactor, in which any other mode within 15 cm⁻¹ of zero counts as 15. The modes are the whole cell's, at the lower cutoff. Structures and charges are r²SCAN's. In, Ga and Zn count as bonded to O within 2.65, 2.35 and 2.5 Å, and to H within 2.45, 2.2 and 2.25. A bond to O is broken or made if it passes that by 0.15 Å on both sides. Coordinates are in Å from the O, the vacant site, the H or the middle of two H.", "film's_making": "The film is modelled by 7 cubic, periodic and stoichiometric cells of 174 atoms, with no surface and no hydrogen of their own. A learned potential cooled each from a melt, at 30 K/ps from 1,900 to 700 K, at no pressure. Most compositions were cooled more slowly, but those like this one then tend to crystallise. 1 more of this film's cells was dropped for beginning to crystallise. r²SCAN relaxed the cells to zero pressure, though a cube keeps a shear stress of about 1 GPa, and aged them: it put a vacancy (neutral, and +2) or a proton at each O, or a hydride beside each metal atom, relaxed, undid that and relaxed again, and kept any form that was over 0.04 eV lower with no O–O or metal–metal bond. A wider search can still find lower ones. A sputtered or ALD film isn't made so, and its structure may differ.", "known_errors": "At 34 sites r²SCAN's search was repeated with twice the effort and another seed. Of their 50 lowest barriers, 37 stayed within 0.05 eV. The rest moved by a median of 24%, and three several-fold, mostly as the defect began in another form. At the full cutoff and with opposite finite differences, 12 hops' r²SCAN prefactors moved by 0.08 of a decade (root mean square; 20%), but the harmonic approximation itself wasn't tested. Converged again in cells eight times as large, in r²SCAN at the lower cutoff, 61 barriers moved by 0.10 eV (root mean square; 12% of their mean), and most where the defect rearranges the film widely. Nine more had saddles whose filled level lay over r²SCAN's conduction edge or within 0.3 eV of it, and at least four of those ionised. Even with their electrons kept at the defect, the nine fell by 25% on average (17% in HSE06 at those structures), and two by over 75%. At the same structures, 31 r²SCAN barriers differed in VASP by 0.05 eV (root mean square; 6%). Against the RPA at the same structures, 36 barriers of defects with H were on average 12% lower in r²SCAN, and 7 to 8% in HSE06 and DD-PBE0, while HISS's scattered by 12%. For 24 of bare vacancies, the root mean square difference was 5% in HSE06 and DD-PBE0, 10% in r²SCAN and 14% in HISS. ", "lab_check": "We found no measured barrier or rate that is known to be this defect's, so these values are unchecked. Models of films' anneals and transistors' drift that were built on like calculations have missed their tests against measurements.", "cell": {"atoms": "In60 Zn12 O102", "side_Å": 13.31, "film's_density_g/cm³": 6.63}, "site": "cell 2, site 88 (InZn2), an O that was chosen at random, apart from its cell's others", "charges": [{"charge": "+2", "start": {"vacant_O_site_in_the_perfect_film": {"its_metals_(and_how_many_O_each_has)": "Zn at 1.86 Å (4 O), Zn at 1.98 Å (4 O), In at 2.04 Å (5 O)", "Bader_charge_e": -1.28, "electron's_potential_energy_over_the_mean_at_O_eV": 0.45}}, "search": "11 relaxations at neighbouring places, 20 NEBs and 18 saddles", "hops": [{"hop": "the vacancy moves", "saddles_on_the_way": 1, "film's_change": {"furthest_move": "O by 1.51 Å", "move_over_0.5_Å": "3 O, 1 Zn and 1 In", "bonds_broken": "3 In–O and 1 Zn–O", "bonds_made": "2 In–O and 2 Zn–O"}, "saddle": {"its_unstable_mode_moves_most": "O", "moving_O's_metals": "Zn at 1.89 Å (4 O), In at 2.09 Å (5 O)", "atoms_within_3.5_Å_of_the_moving_O_xyz": "O 0.00 0.00 0.00; Zn -0.63 1.41 -1.09; In -0.57 -1.61 1.20; In -1.15 -1.26 -2.33; O 1.17 1.35 -2.27; O -1.17 -0.24 2.74; O -1.27 -2.64 -0.67; In 2.57 0.63 1.76; O 1.08 -2.89 0.97; O -2.19 0.60 -2.35", "imaginary_wavenumber_cm⁻¹": 139}, "end": {"metals_about_the_emptied_site": "In2Zn"}, "end_over_the_start_eV": {"r²SCAN": -0.17, "HSE06": -0.1, "DD-PBE0": -0.1, "HISS": 0.2, "HSE06, relaxed": -0.12}, "barrier_eV": {"r²SCAN": 0.41, "HSE06": 0.53, "DD-PBE0": 0.53, "HISS": 0.72, "HSE06, relaxed": 0.51}, "barrier's_range_across_methods": {"eV": 0.31, "percent_of_their_mean": 57}, "zero-point_change_eV": -0.05, "rates": {"100 °C": {"prefactor_THz": 34.0, "log10_of_the_rate_per_second": {"r²SCAN": 8.0, "HSE06": 6.4, "DD-PBE0": 6.4, "HISS": 3.8, "HSE06, relaxed": 6.6}, "range_in_decades": 4.2}, "250 °C": {"prefactor_THz": 29.0, "log10_of_the_rate_per_second": {"r²SCAN": 9.5, "HSE06": 8.4, "DD-PBE0": 8.4, "HISS": 6.5, "HSE06, relaxed": 8.5}, "range_in_decades": 3.0}, "400 °C": {"prefactor_THz": 27.0, "log10_of_the_rate_per_second": {"r²SCAN": 10.4, "HSE06": 9.5, "DD-PBE0": 9.5, "HISS": 8.0, "HSE06, relaxed": 9.6}, "range_in_decades": 2.3}}}, {"hop": "the vacancy moves", "saddles_on_the_way": 1, "film's_change": {"furthest_move": "O by 1.91 Å", "move_over_0.5_Å": "5 O, 1 In and 1 Zn", "bonds_broken": "6 In–O and 1 Zn–O", "bonds_made": "5 In–O and 1 Zn–O"}, "saddle": {"its_unstable_mode_moves_most": "O", "moving_O's_metals": "In at 2.18 Å (5 O), In at 2.21 Å (5 O), In at 2.33 Å (5 O)", "atoms_within_3.5_Å_of_the_moving_O_xyz": "O 0.00 0.00 0.00; In 0.16 0.18 2.17; In -0.49 -1.82 -1.14; In 2.30 0.28 -0.15; In -2.48 0.92 0.30; O 2.15 -0.23 1.89; O -1.27 1.71 2.02; O -0.63 -0.62 -2.80; O -1.99 -2.53 0.08; O -1.51 2.97 -0.33"}, "end": {"metals_about_the_emptied_site": "In4"}, "end_over_the_start_eV": {"r²SCAN": 0.28, "HSE06": 0.23, "DD-PBE0": 0.23, "HISS": 0.24, "HSE06, relaxed": 0.2}, "barrier_eV": {"r²SCAN": 0.61, "HSE06": 0.76, "DD-PBE0": 0.76, "HISS": 1.0, "HSE06, relaxed": 0.73}, "barrier's_range_across_methods": {"eV": 0.38, "percent_of_their_mean": 49}, "notes": ["It has no rates, as the start or the saddle has another imaginary mode, or the saddle none."]}, {"hop": "the vacancy moves", "saddles_on_the_way": 1, "film's_change": {"furthest_move": "O by 2.02 Å", "move_over_0.5_Å": "5 O, 1 In and 2 Zn", "bonds_broken": "5 In–O and 1 Zn–O", "bonds_made": "5 In–O and 2 Zn–O"}, "saddle": {"its_unstable_mode_moves_most": "O", "moving_O's_metals": "In at 1.95 Å (4 O), In at 2.00 Å (5 O)", "atoms_within_3.5_Å_of_the_moving_O_xyz": "O 0.00 0.00 0.00; In -0.42 -0.99 1.63; In 0.08 -0.56 -1.91; O 0.91 -0.05 2.87; O 3.15 -0.61 0.32; Zn 2.51 0.40 1.99; O -2.08 -0.43 -2.44; O 0.23 1.39 -2.94; O 0.40 -3.00 1.52; In 2.34 -2.44 0.82"}, "end": {"metals_about_the_emptied_site": "In3"}, "end_over_the_start_eV": {"r²SCAN": 0.18, "HSE06": 0.38, "DD-PBE0": 0.38, "HISS": 0.73}, "barrier_eV": {"r²SCAN": 0.65, "HSE06": 0.79, "DD-PBE0": 0.79, "HISS": 1.05, "HSE06, relaxed": 0.79}, "barrier's_range_across_methods": {"eV": 0.4, "percent_of_their_mean": 50}, "notes": ["At the end, relaxing in HSE06 led to another structure, with a move of 1.3 Å, so that has no value.", "It has no rates, as the start or the saddle has another imaginary mode, or the saddle none."]}]}, {"charge": "0", "start": {"vacant_O_site_in_the_perfect_film": {"its_metals_(and_how_many_O_each_has)": "Zn at 1.86 Å (4 O), Zn at 1.98 Å (4 O), In at 2.04 Å (5 O)", "Bader_charge_e": -1.28, "electron's_potential_energy_over_the_mean_at_O_eV": 0.45}, "trapped_electrons": {"of_the_highest_filled_level": "In with 3 O has 21% (and gains 0.75 e), Zn with 3 O has 18% (and gains 0.40 e)", "closest_of_those_metals": "In–Zn at 2.59 Å, against 3.42 in the perfect film"}}, "search": "12 relaxations at neighbouring places, 10 NEBs and 13 saddles", "ionising": "It can give electrons to the conduction band. In r²SCAN the lowest such way found has its top 1.28 eV over the start. That is only an upper bound, and has no rate, since the band lies well over its true edge at this k-point. That way is lower than any hop that was found at this charge, so in r²SCAN it would probably ionise first.", "hops": [{"hop": "the vacancy moves", "saddles_on_the_way": 1, "film's_change": {"furthest_move": "O by 2.83 Å", "move_over_0.5_Å": "6 O, 2 Zn and 1 In", "bonds_broken": "4 In–O and 1 Zn–O", "bonds_made": "5 In–O and 1 Zn–O"}, "saddle": {"its_unstable_mode_moves_most": "O", "moving_O's_metals": "Zn at 1.87 Å (3 O), Zn at 2.03 Å (4 O), In at 2.39 Å (6 O), In at 2.63 Å (4 O)", "atoms_within_3.5_Å_of_the_moving_O_xyz": "O 0.00 0.00 0.00; Zn 0.87 1.61 -0.40; Zn -0.25 -0.39 -1.97; In -2.04 -0.68 1.05; In 2.56 -0.34 0.50; O -0.82 -2.32 1.44; O -0.35 -2.29 -1.71; O -1.55 1.19 -2.15; O -0.93 0.38 2.73; In 0.41 -1.27 2.89; O 0.50 2.96 1.06; O 2.08 -1.80 1.87; O -3.43 0.67 0.24", "imaginary_wavenumber_cm⁻¹": 204}, "end": {"trapped_electrons": {"of_the_highest_filled_level": "In with 5 O has 18% (and gains 0.57 e), In with 5 O has 11% (and gains 0.35 e)", "closest_of_those_metals": "In–In at 2.93 Å, against 3.50 in the perfect film"}, "metals_about_the_emptied_site": "In3Zn"}, "end_over_the_start_eV": {"r²SCAN": 0.43, "HSE06": 0.4, "DD-PBE0": 0.42, "HISS": 0.58, "HSE06, relaxed": 0.36}, "barrier_eV": {"r²SCAN": 1.65, "HSE06": 1.98, "DD-PBE0": 2.04, "HSE06, relaxed": 1.99}, "barrier's_range_across_methods": {"eV": 0.4, "percent_of_their_mean": 21}, "zero-point_change_eV": -0.08, "rates": {"100 °C": {"prefactor_THz": 100.0, "log10_of_the_rate_per_second": {"DD-PBE0": -13.6}}, "250 °C": {"prefactor_THz": 80.0, "log10_of_the_rate_per_second": {"DD-PBE0": -5.8}}, "400 °C": {"prefactor_THz": 72.0, "log10_of_the_rate_per_second": {"DD-PBE0": -1.4}}}, "notes": ["At the saddle, in HISS, the electrons lie in the conduction band, so there is no value.", "At the saddle, in r²SCAN, HSE06 and relaxed HSE06, the highest filled level lies over the conduction edge or within 0.3 eV of it, so in a larger cell the band may take its electrons.", "At the saddle, in HISS, two electrons are unpaired, though the structure was found without spin.", "At the saddle, the program warns of gap_may_close in HISS.", "At the end, in r²SCAN, the highest filled level lies over the conduction edge or within 0.3 eV of it, so in a larger cell the band may take its electrons."]}]}], "note_on_the_runs": "A run of rough relaxations has up to four, with the time of all and the steps of the longest.", "run_times": ["rough r²SCAN relaxations of a search, in our DFT code, 6 runs (173 atoms): 227 to 349 s each on 8 vCPUs (AMD EPYC).", "rough r²SCAN bands, with their saddles and descents, in our DFT code, 30 runs (173 atoms): 195 to 2,806 s each on 8 vCPUs (AMD EPYC, Intel Xeon).", "r²SCAN saddle search and single point, in our DFT code, 5 runs (173 atoms): 266 to 2,169 s each on 8 vCPUs (AMD EPYC, Intel Xeon).", "single points in HSE06, DD-PBE0, HISS, with the search for lower states, in our DFT code, 8 runs (173 atoms): 42 to 272 s each on one H100.", "HSE06 saddle search and single point, in our DFT code, 4 runs (173 atoms): 31 to 37 s each on one H100.", "r²SCAN relaxation and single point, in our DFT code, 4 runs (173 atoms): 311 to 648 s each on 8 vCPUs (AMD EPYC, Intel Xeon).", "HSE06 relaxation and single point, in our DFT code, 4 runs (173 atoms): 23 to 38 s each on one H100.", "the whole cell's rough r²SCAN force constants, by finite differences, in our DFT code, 6 runs (173 atoms): 194 to 214 s each on one H100."]}